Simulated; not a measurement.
{"formula": "K2SrNb6F18", "space_group": "R-3", "property": "magnetic ground state among collinear orders", "method": {"name": "r²SCAN", "program": "dft", "known_error": "On insulators without a U in our tests, it told rightly whether a magnet has a net moment or is an antiferromagnet in 124 of 135, missed measured ordered moments by 0.4 μB on average, and gave an order to 9 of 22 that really have none. Its competing phases and elements may have used any of our builds. Put on one zero, their energies agreed within 0.13 meV per atom in nine of ten, but about one magnetic run in fifty ended in another state."}, "notes": ["The gap of a halide in r²SCAN is typically 25 to 35% too narrow, by our tests."], "structure": {"cell": {"a": 7.886, "c": 22.657}, "sites": [["K", "6c", 0, 0, 0.2781], ["Sr", "3a", 0, 0, 0], ["Nb", "18f", 0.0397, 0.2186, 0.5494], ["F", "18f", 0.0414, 0.2313, 0.392], ["F", "18f", 0.0459, 0.2711, 0.9383], ["F", "18f", 0.062, 0.2397, 0.1684]], "relaxed_in": "r²SCAN", "starting_structure": "a guess, made by putting other elements into another crystal's structure, and relaxing or resizing it with learned potentials"}, "values": {"magnetic_order": "none", "kind_of_order_is_decided_in_this_method": true, "net_moment_μB_per_formula_unit": 0.0}, "ground_state": {"method": "r²SCAN", "program": "dft", "energy_above_hull_meV_per_atom": 0}, "notes_on_the_results": {"notes": ["No moments survive from a start with parallel spins."]}}